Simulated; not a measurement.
{"formula": "CmHCl2", "space_group": "R3m", "property": "magnetic ground state among collinear orders", "method": {"name": "r²SCAN+rVV10", "program": "dft", "known_error": "On compounds of Ce, Yb and the actinides in our tests, it told rightly whether a magnet has a net moment or is an antiferromagnet in 29 of 41, and gave moments to 30 of 43 that have no magnetic order."}, "notes": ["The moments are spins alone, and a site's is that within a sphere whose radius is about 0.4 of its atom's shortest bond.", "The values with spin–orbit coupling rest on a further run, with no atom moved and the spins started along c. All the others leave it out.", "Nearly all the compounds of Cm from which the hull is built are copies of like elements' compounds, so a missing competing phase is likelier than usual.", "The gap of a halide in r²SCAN+rVV10 is typically 25 to 35% too narrow, by our tests.", "With spin–orbit coupling a gap in r²SCAN+rVV10 is usually too narrow, so it needn't be nearer the real one than the gap without.", "The nearest spins form triangles, whose three spins can't all be opposed. So a non-collinear order, which this search leaves out, may be lower."], "caution": "Some of these results are doubtful; see the notes after them.", "structure": {"cell": {"a": 3.836, "c": 19.445}, "sites": [["Cm", "3a", 0, 0, 0], ["H", "3a", 0, 0, 0.3334], ["Cl", "3a", 0, 0, 0.5752], ["Cl", "3a", 0, 0, 0.7581]], "relaxed_in": "r²SCAN+rVV10", "starting_structure": "a guess, made by putting other elements into another crystal's structure, with its cell estimated from like compounds, by learned potentials and a fit to DFT's volumes"}, "values": {"magnetic_order": "antiferromagnetic", "kind_of_order_is_decided_in_this_method": true, "net_moment_μB_per_formula_unit": 0.0, "site_moments_μB": {"Cm": [6.25, -6.25]}, "with_spin_orbit": {"sizes_of_spin_moments_μB": {"Cm": 6.07}}, "without_it_on_the_same_k_points": {"sizes_of_spin_moments_μB": {"Cm": 6.25}}, "list_of_orders": [{"order": "the ground state's order (spins opposed in 2/3 of the Cm–Cm pairs at 3.84 Å, 2/3 at 6.65 Å and 1/3 at 6.85 Å)", "energy_meV_per_magnetic_atom": -9.2}, {"order": "spins opposed in 2/3 of the Cm–Cm pairs at 3.84 Å, 1/3 at 6.65 Å and 2/3 at 6.85 Å", "energy_meV_per_magnetic_atom": -9.1}, {"order": "spins opposed in 2/3 of the Cm–Cm pairs at 3.84 Å, 2/3 at 6.65 Å and 2/3 at 6.85 Å", "energy_meV_per_magnetic_atom": -9.1}, {"order": "spins opposed in 2/3 of the Cm–Cm pairs at 3.84 Å, 1/3 at 6.65 Å and 1/3 at 6.85 Å", "energy_meV_per_magnetic_atom": -9.1}, {"order": "parallel spins", "energy_meV_per_magnetic_atom": 0}]}, "ground_state": {"method": "r²SCAN+rVV10", "program": "dft", "energy_above_hull_meV_per_atom": 0}, "notes_on_the_results": {"notes": ["By their coarse meshes of k-points, the list's energies can be several meV off.", "Spins are opposed in 2/3 of the Cm–Cm pairs at 3.84 Å. The spins form alternating (101) layers, 3.3 Å apart.", "This is the lowest state found from six collinear starts. The list's distances and energies, per Cm, are from rougher runs with fewer k-points, on the structure relaxed from parallel spins. With the two compared states relaxed and with the full k-points, this state lies 9.1 meV per Cm below parallel spins. The list leaves out further states, from 0.0 up."]}}